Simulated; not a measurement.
{"reaction": "C6H5NH2 + Si(OH)3(Si(OH)3) → SiH(OH)3 + Si(OH)3(NHC6H5)", "site": "Si(OH)3(Si(OH)3) stands for an oxygen vacancy, which is an Si–Si bond. The surface is silica.", "what": "Exchange. It breaks H–N and Si–Si, and makes H–Si and Si–N.", "about": "In area-selective deposition, unwanted growth often starts at a few sites or flaws of the surface that should stay bare. This is one first reaction at such a site, of a precursor, a fragment of one, an inhibitor, a co-reactant or a by-product. The second reactant is a small molecule that stands for one site of a surface, and its other groups only cap the bonds that would go on into the solid. It's free in the gas, so it lacks the solid's stiffness, crowding and neighbouring sites, and a cap that bends round and binds can set a value or a trend. Each molecule is taken as a monomer, though some dimerise, as many of Al's do. The entropies and rates are those of two free molecules, so they don't give a chance of sticking to a surface. The reaction was listed by rule, so the same pair may react faster in another way, and its molecules may never have been made. A complex may be held by a cap, and needn't be the lowest. Formulas show which atoms were joined at the start, and no multiple bonds.", "method": {"program": "PySCF 2.15.1, in Gaussian basis sets with density fitting. Elements beyond Kr have scalar-relativistic core potentials, and lighter ones no relativity.", "search": "The learned potential OrbMol-v2 searched each molecule's shapes, conformers and spins. It sought the path from random guesses with the bonds half made, and by drawing the free molecules together, and followed each saddle down on both sides. Isomers of one complex are taken to interconvert freely.", "structures": "The lowest few forms of each molecule and the lowest path's saddles were relaxed in ωB97X-D3(BJ), in def2-TZVP with def2-SVP on C and H. So were that path's intermediates, and the reactants' complex and the deepest one where the potential binds them by over 34 kJ/mol, in one whole spin. That functional also gave the harmonic vibrations (by finite differences), the dipoles, the Mayer bond orders and the Hirshfeld charges, whose free atoms are spherical, spin-restricted Hartree–Fock ones.", "energies": "Single points on those structures in def2-TZVPD, with no counterpoise correction. ωB97M-V is the main method, and each molecule has the spin that is lowest in it. Open shells are unrestricted, and so is a singlet saddle, pair's complex or molecule with a partly filled d shell, where ωB97X-D3(BJ) finds that lower. Those states were tested for stability only in that functional, from which the others start. The d⁰ molecules of Cr, Ru and Os were tested too, unless a doubt says otherwise, but are taken as open shells only where all four functionals prefer that by 8 kJ/mol or more, since exact exchange favours it. Other singlet molecules are restricted and untested. r²SCAN has no exact exchange, and usually puts barriers too low. Spin–orbit coupling is left out, but for the levels of free O, OH and halogen atoms, which are from separate first-order PBE0 runs in our DFT code.", "CCSD(T)": "On restricted Hartree–Fock orbitals with a frozen core, in def2-TZVPP, plus MP2's change on going to def2-QZVPP. It isn't extrapolated to a complete basis. Transition metals' outer s and p shells, and the d shells of Ga to Br and In to I, are correlated in these valence bases with no counterpoise correction, which overbinds their saddles and complexes (by up to 26 kJ/mol, or 39%, in a few tests in MP2).", "thermal_terms": "Ideal gases at 1 bar, of rigid rotors with unscaled harmonic vibrations, each in one conformer. The entropy of modes under about 100 cm⁻¹ is damped by Grimme's formula. All the methods share these terms.", "rates": "Transition-state theory from the free reactants over each saddle, with Eckart's tunnelling. That is in series with their meeting, as hard spheres 5 Å across, and with the products' parting, by detailed balance with such a meeting (or for a single product, with its falling apart at kT/h). They're forward rates, in the limit of high pressure, with any complex in a steady state. An error of 10 kJ/mol changes one eightfold at 300 °C. The shared entropies' error can be tenfold too, and isn't in the spread."}, "known_errors": ["Against measurements on small molecules, ωB97M-V missed three of our five marks. Its reaction enthalpies are off by 7 kJ/mol on average (8%) in 27 cases with no transition metal, which passed, and by 20 (24%) in 14 with one, which missed. Its 16 rates of abstraction are off threefold on average, which passed. Its 12 other rates are off twentyfold, and their changes between like cases by 106%, which missed. The worst are its only two of transition metals: Ti(NMe2)4 with NH3 is ten million times too slow, for no known reason, and Fe(CO)4 with H2, which changes spin, 20,000 times too fast. Its 20 activation energies are off by 7 kJ/mol (42%), which missed. In that order CCSD(T), which lacks that Ti case, is off by 6%, 16%, elevenfold, eightfold and 21%. Four more cases have no calculated rate. Nearly all the rates are of silanes and germanes, and none is of Mo, W, Ru, Rh or Ir, nor of an exchange between centres, a silylation, an addition to an oxo or a transfer of O.", "In 47 random cases with a rate, most of them small, a separate search from other random starts gave one over ten times higher in 1 (2%), by 300,000 times, and over ten times lower in 2.", "DFT refines only the potential's lowest saddle for a stage, unless that fails. ", "No site's model was checked against a measurement on a surface. So a small difference between two sites may be chance."], "molecules": {"C6H5NH2": {"spin": "singlet", "reacting_bonds": ["H–N 1.01 Å, order 0.98"], "dipole_D": 1.51, "symmetry_number": 1}, "Si(OH)3(Si(OH)3)": {"spin": "singlet", "reacting_bonds": ["Si–Si 2.32 Å, order 0.88"], "charges_e": ["Si +0.42"], "dipole_D": 0.12, "symmetry_number": 2}, "SiH(OH)3": {"spin": "singlet", "reacting_bonds": ["H–Si 1.48 Å, order 0.96"], "dipole_D": 1.63, "symmetry_number": 1}, "Si(OH)3(NHC6H5)": {"spin": "singlet", "reacting_bonds": ["Si–N 1.71 Å, order 1.13"], "charges_e": ["Si +0.55"], "dipole_D": 0.9, "symmetry_number": 1}}, "reaction_enthalpy_at_298_K_kJ_mol": {"ωB97M-V": -99.0, "PW6B95-D3(BJ)": -91.4, "PBE0-D3(BJ)": -83.5, "r²SCAN-D4": -92.5, "CCSD(T)": -100.1, "range": "16.6 kJ/mol, 18% of their mean size", "signs": "agree"}, "of_which_zero_point_kJ_mol": -5.2, "reaction_entropy_at_298_K_J_mol_K": 5.4, "ωB97M-V_reaction_free_energy_at_1_bar_kJ_mol": {"100 °C": -100.9, "200 °C": -101.2, "300 °C": -101.5, "400 °C": -101.7}, "paths": [{"whole_spin": "singlet", "tries": 272, "path": "The lowest that one search found. A lower one may exist.", "another_search": "Those tries were in two searches, of which the other gave a path that DFT didn't confirm whole.", "stages": [{"imaginary_mode_cm-1": "171i", "enthalpy_over_the_free_reactants_at_298_K_kJ_mol": {"ωB97M-V": 96.2, "PW6B95-D3(BJ)": 104.5, "PBE0-D3(BJ)": 101.8, "r²SCAN-D4": 107.2, "range": "11.0 kJ/mol, 11% of their mean size", "signs": "agree"}, "of_which_zero_point_kJ_mol": 11.1, "entropy_at_298_K_J_mol_K": -208.4, "parting": ["H–N 1.03 Å, order 0.86", "Si–Si 3.00 Å, order 0.42"], "forming": ["H–Si 2.59 Å, order 0.14", "Si–N 1.89 Å, order 0.73"], "charge_on_the_first_reactants_atoms_e": 0.37, "structure_Å": "N 0.00 0.00 0.00; H 0.75 0.25 0.66; H 0.32 0.00 -0.97; C -1.13 0.92 0.18; C -1.03 1.93 1.14; H -0.12 2.04 1.73; C -2.11 2.78 1.33; H -2.05 3.58 2.08; C -3.28 2.63 0.57; H -4.12 3.30 0.72; C -3.36 1.61 -0.38; H -4.27 1.48 -0.97; C -2.28 0.74 -0.58; H -2.34 -0.08 -1.29; O 1.47 0.54 4.02; H 1.86 0.30 4.88; Si 0.88 -0.71 3.07; O -0.40 -1.37 4.04; H -0.87 -0.71 4.56; O 1.96 -2.03 3.17; H 1.88 -2.58 3.97; Si -0.31 -1.78 0.53; O -0.95 -2.15 -0.95; H -1.22 -3.06 -1.08; O 1.08 -2.62 0.59; H 1.55 -2.59 1.44; O -1.52 -2.02 1.58; H -1.31 -1.86 2.53"}], "lowest_complexes_found": [{"what": "the products' complex", "enthalpy_over_the_free_reactants_at_298_K_kJ_mol": {"ωB97M-V": -148.8, "PW6B95-D3(BJ)": -139.8, "PBE0-D3(BJ)": -135.1, "r²SCAN-D4": -144.2, "range": "13.7 kJ/mol, 10% of their mean size", "signs": "agree"}, "entropy_at_298_K_J_mol_K": -191.7, "parting": ["H–N 3.16 Å, order 0.00", "Si–Si 3.95 Å, order 0.00"], "forming": ["H–Si 1.47 Å, order 0.96", "Si–N 1.72 Å, order 1.10"], "charge_on_the_first_reactants_atoms_e": -0.17}, {"what": "the reactants' complex", "enthalpy_over_the_free_reactants_at_298_K_kJ_mol": {"ωB97M-V": -45.0, "PW6B95-D3(BJ)": -43.8, "PBE0-D3(BJ)": -45.7, "r²SCAN-D4": -45.1, "range": "1.9 kJ/mol, 4% of their mean size", "signs": "agree"}, "entropy_at_298_K_J_mol_K": -178.0, "parting": ["H–N 1.01 Å, order 0.97", "Si–Si 2.33 Å, order 0.89"], "forming": ["H–Si 3.49 Å, order 0.00", "Si–N 3.65 Å, order 0.00"], "charge_on_the_first_reactants_atoms_e": 0.16}]}], "rates": {"caution": "Some of these results are doubtful; see the notes after them.", "°C": [100, 200, 300, 400], "log10_rate_constant_cm3_per_molecule_and_s": {"ωB97M-V": [-30.9, -28.0, -26.1, -24.7], "PW6B95-D3(BJ)": [-32.0, -28.9, -26.8, -25.4], "PBE0-D3(BJ)": [-31.7, -28.6, -26.6, -25.2], "r²SCAN-D4": [-32.4, -29.2, -27.1, -25.6], "range": [1.5, 1.2, 1.0, 0.9]}, "ωB97M-V_log10_chance_per_collision": [-21.3, -18.5, -16.6, -15.3], "ωB97M-V_limited_at_300_°C_by": "a saddle", "ωB97M-V_tunnelling_factor_at_the_highest_saddle": [1.0, 1.0, 1.0, 1.0], "notes_on_the_results": {"caution": ["The other search's path has no rate, and may lie lower, so the real rate may be far higher than the one given."]}}, "doubts": ["Some of these results are doubtful; see the notes after them."], "notes_on_the_results": {"doubts": ["The other search's path has no rate, and may lie lower, so the real rate may be far higher than the one given."]}, "run_times": ["search over shapes, conformers and spins, with the learned potential OrbMol-v2, 4 runs (8 to 20 atoms): 24 to 89 s each on 4 vCPUs (AMD EPYC, Intel Xeon).", "ωB97X-D3(BJ) relaxations and vibrations, and single points in four functionals, in PySCF, 2 runs (8 to 14 atoms): 155 to 452 s each on 4 vCPUs (AMD EPYC, Intel Xeon).", "ωB97X-D3(BJ) relaxations and vibrations, and single points in four functionals, in PySCF, 2 runs (14 to 20 atoms): 511 to 1,540 s each on 8 vCPUs (AMD EPYC).", "search for a reaction's path, with the learned potential OrbMol-v2, 2 runs (28 atoms): 1,522 to 2,195 s each on 16 vCPUs (AMD EPYC).", "ωB97X-D3(BJ) saddle search and vibrations, and single points in four functionals, in PySCF, 3 runs (28 atoms): 1,990 to 13,897 s each on 32 vCPUs (AMD EPYC).", "ωB97X-D3(BJ) relaxation of a complex, its vibrations, and single points in four functionals, in PySCF, 5 runs (28 atoms): 1,789 to 3,968 s each on 32 vCPUs (AMD EPYC).", "CCSD(T) in a triple-zeta basis, and MP2 in that and a quadruple-zeta one, in PySCF, 2 runs (14 atoms): 905 to 1,543 s each on 16 vCPUs (AMD EPYC).", "CCSD(T) in a triple-zeta basis, and MP2 in that and a quadruple-zeta one, in PySCF (8 atoms): 144 s on 8 vCPUs (AMD EPYC).", "CCSD(T) in a triple-zeta basis, and MP2 in that and a quadruple-zeta one, in PySCF (20 atoms): 8,155 s on 32 vCPUs (Intel Xeon)."]}